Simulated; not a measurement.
{"formula": "Fr3Te2Se2", "space_group": "P-1", "property": "electric field gradients and quadrupole couplings", "method": {"name": "r²SCAN+rVV10", "program": "dft", "known_error": "In our tests on 74 crystals, 83 quadrupole couplings of various elements lay typically 10% from the measured ones, and within 25% four times in five, though small ones can be far off."}, "notes": ["The gradients are for atoms at rest. Vzz is the tensor's principal value of largest size. A site's number counts its element's sites in the structure's order.", "Spin–orbit coupling is left out, which can move the gradients at and beside Te. In our tests it moved some heavy elements' by next to nothing, and Bi's in Bi₂Se₃ by over half.", "We haven't compared a gradient at Fr1 and Fr2 with measurement, so the known error doesn't cover it.", "The remaining notes are on the crystal's structure and ground state.", "Nearly all the compounds of Fr from which the hull is built are copies of like elements' compounds, so a missing competing phase is likelier than usual."], "caution": "Some of these results are doubtful; see the notes after them.", "values": {"sites": {"Fr1": {"Vzz_1e21_V_per_m2": 24.5, "asymmetry": 0.41, "Vzz_axis": "at 87° to its shortest bond (to Se)"}, "Fr2": {"Vzz_1e21_V_per_m2": 8.5, "asymmetry": 0.43, "Vzz_axis": "at 89° to its shortest bond (to Se)"}, "Te": {"Vzz_1e21_V_per_m2": 74.6, "asymmetry": 0.59}, "Se": {"Vzz_1e21_V_per_m2": 55.1, "asymmetry": 0.28}}}, "structure": {"cell": {"a": 5.368, "b": 6.348, "c": 9.499, "alpha": 95.02, "beta": 90.1, "gamma": 76.4}, "sites": [["Fr", "1a", 0, 0, 0], ["Fr", "2i", 0.1846, 0.4573, 0.3039], ["Te", "2i", 0.2499, 0.9823, 0.5592], ["Se", "2i", 0.3836, 0.3949, 0.9301]], "relaxed_in": "r²SCAN+rVV10", "starting_structure": "a guess, made by putting other elements into another crystal's structure, with its cell estimated from like compounds, by learned potentials and a fit to DFT's volumes"}, "ground_state": {"method": "r²SCAN+rVV10", "program": "dft", "energy_above_hull_meV_per_atom": 62, "magnetic_order": "none"}, "notes_on_the_results": {"notes": ["At Te and Se, a coarser mesh of k-points may change the gradient by up to a quarter, or by 0.04 × 10²¹ V/m² where it is small."]}, "run_times": {"this_property": ["r²SCAN+rVV10 single point with electric field gradients, 2 runs (7 atoms): 68 s (648 k-points) and 1.8 min (1,320 k-points) on 16 vCPUs (Intel Xeon)."]}}